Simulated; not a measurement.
{"formula": "TlIn2Br3", "space_group": "P2_1/m", "property": "orbital make-up of the electronic states", "method": {"name": "r²SCAN+rVV10, with Löwdin's projections of the states", "program": "our DFT code", "known_error": "In our tests on 61 crystals, our DFT code and VASP agreed within 0.05 eV on a centre and 1 point on a share nine times in ten, but another choice of orbitals often changes a share by 10 to 60% of itself, and typically moves a centre by 0.1 eV, or by 0.3 for an early metal's d and 0.7 for a metal's p."}, "notes": ["Our DFT code projects the states on free atoms' orbitals, made orthogonal by Löwdin's method, and our own script averages over energy, so counts and shares are approximate.", "A shell's centre is the mean energy of the middle 80% of its filled states, over all its element's atoms, and its marks are the means around their 10% and 90% points. Its count includes its share of the bonds, so a formally empty shell has one too.", "Energies are from the valence-band top, and states are counted down to −17 eV. A shell may have gaps between its marks, so its centre is a mean and needn't be a level. Weight in a distant band can pull a mark far out, and the centre too.", "The shares of the highest filled and the lowest empty state are means over any states that are degenerate with them. Those within 0.3 eV can differ, since a flatter band nearby can outweigh that state.", "The rest of the states lies in shells that aren't named, such as most elements' outer s, or in no orbital, as between the atoms.", "These states are calculated without spin–orbit coupling, which would split Br 4p, In 5p and Tl 6p.", "The remaining notes are on the crystal's structure and ground state.", "Without spin–orbit coupling, the gap in r²SCAN+rVV10 of a halide of Tl or Pb is typically about 10% too narrow."], "caution": "The crystal's structure or ground state is in some doubt; see the notes after the results.", "structure": {"cell": {"a": 6.526, "b": 4.566, "c": 12.903, "beta": 96.76}, "sites": [["Tl", "2e", 0.0976, 0.25, 0.2044], ["In", "2e", 0.2937, 0.25, 0.87], ["In", "2e", 0.325, 0.25, 0.5375], ["Br", "2e", 0.5776, 0.25, 0.2824], ["Br", "2e", 0.7262, 0.25, 0.953], ["Br", "2e", 0.9104, 0.25, 0.6133]], "relaxed_in": "r²SCAN+rVV10", "starting_structure": "a guess, made by putting other elements into another crystal's structure, and relaxing or resizing it with learned potentials"}, "values": {"filled_shells": {"Tl 6s": {"electrons_per_atom": 1.9, "centre_eV": -4.43, "lower_mark_eV": -5.9, "upper_mark_eV": -1.3}, "Tl 6p": {"electrons_per_atom": 0.9, "centre_eV": null, "lower_mark_eV": null, "upper_mark_eV": -1.2}, "In 5s": {"electrons_per_atom": 1.7, "centre_eV": -2.77, "lower_mark_eV": -5.4, "upper_mark_eV": -0.3}, "In 5p": {"electrons_per_atom": 1.0, "centre_eV": null, "lower_mark_eV": null, "upper_mark_eV": -1.2}, "Br 4p": {"electrons_per_atom": 5.3, "centre_eV": -2.68, "lower_mark_eV": -4.6, "upper_mark_eV": -1.2}}, "shares_within_0.3_eV_of_the_valence_band_top_percent": {"In 5s": 50, "Br 4p": 40, "In 5p": 4, "Tl 6s": 2, "Tl 6p": 2, "the rest": 2}, "shares_within_0.3_eV_of_the_conduction_band_bottom_percent": {"In 5p": 46, "Tl 6p": 27, "In 5s": 7, "Br 4p": 5, "Tl 6s": 1, "the rest": 13}, "shares_of_the_highest_filled_state_percent": {"In 5s": 53, "Br 4p": 39, "Tl 6s": 5, "In 5p": 1, "Tl 6p": 1, "the rest": 1}, "shares_of_the_lowest_empty_state_percent": {"In 5p": 47, "Tl 6p": 28, "In 5s": 8, "Br 4p": 2, "Tl 6s": 1, "the rest": 15}}, "ground_state": {"method": "r²SCAN+rVV10", "program": "our DFT code", "energy_above_hull_meV_per_atom": 7, "magnetic_order": "none"}, "notes_on_the_results": {"notes": ["Part of Tl 6p lies far down, among the s bands, which pull its lower mark down to −14.6 eV, and can pull its centre too, which comes out at −4.33 eV, so neither is given as a value.", "Part of In 5p lies far down, among the s bands, which pull its lower mark down to −14.9 eV, and can pull its centre too, which comes out at −4.53 eV, so neither is given as a value.", "The remaining notes are on the crystal's structure and ground state.", "Learned potentials relaxed some other structures of this formula and put them higher, and DFT didn't calculate them, so one may still be lower."]}, "run_times": {"this_property": ["Our DFT code, r²SCAN+rVV10 single point with density of states (12 atoms, 72 k-points, 540-point k-mesh for the density of states): 42 s on 16 vCPUs (Intel Xeon)."]}}